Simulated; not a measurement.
{"series": "Core-level shifts of the host's atoms around a guest on a site of Hf next to F on a site of O in monoclinic HfO₂", "what_changes": "the guest and the charge, and with them at times the shape or the kind of site", "about": "These values are gathered from the members' own records, and the series may have further members that aren't given here. A pair of members is compared in the methods that have both. The methods disagree on it if two put it in opposite orders, each by more than any stated margin, and it's otherwise too close to tell if one is within that margin. Signs are counted likewise. A percentage is null where the mean size is within the margin. Agreement between methods doesn't show that they're right.", "quantities": [{"quantity": "the Hf 4f shift of the defect's own Hf, or else of the one whose bonds it changes most, or if our count of bonds finds none, of the one within 5.5 Å that has the largest initial-state shift, against its own site in the perfect crystal (or, if it's on none, the mean of the sites), in eV", "methods_and_checks": ["Each is a ΔSCF shift in VASP, with a whole core hole, on r²SCAN's structure in a cell of 144 sites, and is positive for a higher binding energy. A small v is a vacancy. This method missed its lab check: r²SCAN's shifts of hosts' atoms were a mean 56% off those measured for the same bonds at surfaces, at interfaces and in films, mostly too large at charged defects and too small at neutral ones, and its shifts of guests were 89% off. That of Si–H in silicon had the wrong sign, and no metal's line was checked. In our tests on a few gas molecules, this PAW file for Hf, with its frozen core, made Hf 4f shifts from the HfO₂ molecule's line about 0.3 eV (19%) larger than all-electron ΔSCF's in PySCF."], "members": [{"member": "Al_Hf–F_O(0)", "note": "The Hf is on or near a site of its own, 2.2 Å from the nearest part of the defect, and has 6 O at 2.03 to 2.22 Å and 1 F at 2.16 Å. The site of O that holds F is of kind 2 of 2, which has 3 Hf at 2.04 to 2.14 Å in the perfect crystal.", "r²SCAN": 0.32, "HSE06": 0.34, "PBEsol": 0.3}, {"member": "Ba_Hf–F_O(-1)", "note": "The Hf is on or near a site of its own, 2.1 Å from the nearest part of the defect, and has 6 O at 2.04 to 2.21 Å and 1 F at 2.05 Å. The site of O that holds F is of kind 2 of 2, which has 3 Hf at 2.04 to 2.14 Å in the perfect crystal. Another Hf's initial-state shift in r²SCAN is the other way, -0.40 eV against this one's +0.10.", "r²SCAN": 0.13, "HSE06": 0.14, "PBEsol": 0.11}, {"member": "Ba_Hf–F_O(-3)", "note": "The Hf is on or near a site of its own, 2.0 Å from the nearest part of the defect, and has 1 F at 2.04 Å and 6 O at 2.11 to 2.32 Å. The empty site of O is of kind 2 of 2, which has 3 Hf at 2.04 to 2.14 Å in the perfect crystal.", "r²SCAN": -1.64, "HSE06": -1.79, "PBEsol": -1.37}, {"member": "Ca_Hf–F_O(-1)", "note": "The Hf is on or near a site of its own, 2.1 Å from the nearest part of the defect, and has 6 O at 2.03 to 2.22 Å and 1 F at 2.09 Å. The site of O that holds F is of kind 2 of 2, which has 3 Hf at 2.04 to 2.14 Å in the perfect crystal. Another Hf's initial-state shift in r²SCAN is the other way, -0.42 eV against this one's +0.08.", "r²SCAN": 0.12, "HSE06": 0.13, "PBEsol": 0.1}], "agreement": {"margin": 0.1, "all methods": {"on_each_member's_sign": {"agree": 3, "disagree": 0, "too_close_to_tell": 1}, "on_each_pair's_order": {"agree": 5, "disagree": 0, "too_close_to_tell": 1}}, "HSE06 against r²SCAN": {"on_each_member's_sign": {"agree": 4, "disagree": 0}, "on_each_pair's_order": {"agree": 5, "disagree": 0, "too_close_to_tell": 1}, "mean_difference": -0.0275, "mean_absolute_difference_as_percent_of_the_mean_size": 8.6, "mean_absolute_difference_in_changes_between_members_as_percent_of_their_mean_size": 8.7}, "PBEsol against r²SCAN": {"on_each_member's_sign": {"agree": 3, "disagree": 0, "too_close_to_tell": 1}, "on_each_pair's_order": {"agree": 5, "disagree": 0, "too_close_to_tell": 1}, "mean_difference": 0.0525, "mean_absolute_difference_as_percent_of_the_mean_size": 14.9, "mean_absolute_difference_in_changes_between_members_as_percent_of_their_mean_size": 14.8}}}]}